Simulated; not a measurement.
{"series": "Local modes of N_O in hexagonal La₂O₃, by charge", "what_changes": "the charge", "about": "These values are gathered from the members' own records, and the series may have further members that aren't given here. A pair of members is compared in the methods that have both. The methods disagree on it if two put it in opposite orders, each by more than any stated margin, and it's otherwise too close to tell if one is within that margin. Signs are counted likewise. A percentage is null where the mean size is within the margin. Agreement between methods doesn't show that they're right.", "quantities": [{"quantity": "the harmonic wavenumber of the highest local vibrational mode of the defect's light atoms and their neighbours, in cm⁻¹", "methods_and_checks": ["Plane-wave PAW DFT in VASP, by finite displacements, in cells of 64 to 224 sites. Each method relaxes the defect itself, on one fixed lattice. A mode counts as local only outside the host's phonon bands, so a defect with none may still vibrate faster than one whose mode lies in a gap between them. Another method's value is for the mode that is highest in r²SCAN, though it may not be that method's own highest. It's r²SCAN's value times their ratio, which may be from a smaller cell or fewer k-points. A small v is a vacancy. For modes of heavier atoms, r²SCAN passed a check against 45 measured lines in semiconductors, with none in an oxide. It found no mode for one. Its harmonic values of the rest were 2.0% off on average and 9% at worst, and its changes between defects in one host were 8% off, with the right sign in 269 of the 270 that were over 3%. HSE06 was about 2% off, and PBEsol and RPBE 3 to 4% too low."], "members": [{"member": "-1", "note": "In r²SCAN it lies 1% above the host's phonon bands, but so near them that the longest longitudinal optical waves, which the cell lacks, may reach it. The light atom with the largest share is N (57%), which is nearest to La at 2.33 Å and La at 2.33 Å.", "r²SCAN": 559.0, "HSE06": 566.0, "PBEsol": 542.0, "RPBE": 547.0}, {"member": "+4", "note": "In r²SCAN it lies 96% above the host's phonon bands. The light atom with the largest share is N (58%), which is nearest to O at 1.36 Å and O at 1.37 Å.", "r²SCAN": 1079.0, "HSE06": 1151.0, "PBEsol": 1060.0, "RPBE": 1037.0}], "agreement": {"margin": 10.0, "all methods": {"on_each_member's_sign": {"agree": 2, "disagree": 0}, "on_each_pair's_order": {"agree": 1, "disagree": 0}}, "HSE06 against r²SCAN": {"on_each_member's_sign": {"agree": 2, "disagree": 0}, "on_each_pair's_order": {"agree": 1, "disagree": 0}, "mean_difference": 39.5, "mean_absolute_difference_as_percent_of_the_mean_size": 4.8, "mean_absolute_difference_in_changes_between_members_as_percent_of_their_mean_size": 12.5}, "PBEsol against r²SCAN": {"on_each_member's_sign": {"agree": 2, "disagree": 0}, "on_each_pair's_order": {"agree": 1, "disagree": 0}, "mean_difference": -18.0, "mean_absolute_difference_as_percent_of_the_mean_size": 2.2, "mean_absolute_difference_in_changes_between_members_as_percent_of_their_mean_size": 0.4}, "RPBE against r²SCAN": {"on_each_member's_sign": {"agree": 2, "disagree": 0}, "on_each_pair's_order": {"agree": 1, "disagree": 0}, "mean_difference": -27.0, "mean_absolute_difference_as_percent_of_the_mean_size": 3.3, "mean_absolute_difference_in_changes_between_members_as_percent_of_their_mean_size": 5.8}}}]}